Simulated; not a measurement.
{"series": "Adsorption of the hydrogen halides on 4H-SiC(000-1), with one H on each top C atom", "what_changes": "the halogen", "about": "These values are gathered from the members' own records, and the series may have further members that aren't given here. A pair of members is compared in the methods that have both. The methods disagree on it if two put it in opposite orders, each by more than any stated margin, and it's otherwise too close to tell if one is within that margin. Signs are counted likewise. A percentage is null where the mean size is within the margin. Agreement between methods doesn't show that they're right.", "quantities": [{"quantity": "adsorption energy, in eV", "methods_and_checks": ["Plane-wave PAW DFT, with one adsorbate in a periodic slab's cell. A learned potential proposed the poses, r²SCAN+rVV10 relaxed the best, and the other functionals took its lowest structure, which they relaxed again on metals and left as it was elsewhere, so another form may be lower in them. Each value is for the lowest structure found in which the adsorbate stays whole, counted from the clean slab and the free adsorbate, and is negative for binding. A member that reacted in every start, or in effect in its lowest structure, is missing. Reactions weren't searched for and no barrier was calculated, so a member with no remark on a lower product may be only metastable too. Members can also differ in their cell, as each one's coverage shows, and unlike surfaces in their slab's thickness and in how fully they're ended."], "members": [{"member": "HF", "note": "1.0 per nm²; no bond to the surface; its class is unchecked against measurements", "r²SCAN+rVV10": -0.2, "rev-vdW-DF2": -0.15, "RPBE-D3": -0.19, "HSE06-D3": -0.18, "ωB97M-V": -0.17}, {"member": "HCl", "note": "1.0 per nm²; no bond to the surface; its class is unchecked against measurements", "r²SCAN+rVV10": -0.17, "rev-vdW-DF2": -0.16, "RPBE-D3": -0.21, "HSE06-D3": -0.22, "ωB97M-V": -0.18}, {"member": "HBr", "note": "1.0 per nm²; no bond to the surface; its class is unchecked against measurements", "r²SCAN+rVV10": -0.18, "rev-vdW-DF2": -0.16, "RPBE-D3": -0.23, "HSE06-D3": -0.24, "ωB97M-V": -0.19}], "agreement": {"margin": 0.05, "all methods": {"on_each_member's_sign": {"agree": 3, "disagree": 0}, "on_each_pair's_order": {"agree": 0, "disagree": 0, "too_close_to_tell": 3}}, "rev-vdW-DF2 against r²SCAN+rVV10": {"on_each_member's_sign": {"agree": 3, "disagree": 0}, "on_each_pair's_order": {"agree": 0, "disagree": 0, "too_close_to_tell": 3}, "mean_difference": 0.0267, "mean_absolute_difference_as_percent_of_the_mean_size": 14.5, "mean_absolute_difference_in_changes_between_members_as_percent_of_their_mean_size": null}, "RPBE-D3 against r²SCAN+rVV10": {"on_each_member's_sign": {"agree": 3, "disagree": 0}, "on_each_pair's_order": {"agree": 0, "disagree": 0, "too_close_to_tell": 3}, "mean_difference": -0.0267, "mean_absolute_difference_as_percent_of_the_mean_size": 18.2, "mean_absolute_difference_in_changes_between_members_as_percent_of_their_mean_size": null}, "HSE06-D3 against r²SCAN+rVV10": {"on_each_member's_sign": {"agree": 3, "disagree": 0}, "on_each_pair's_order": {"agree": 0, "disagree": 0, "too_close_to_tell": 3}, "mean_difference": -0.03, "mean_absolute_difference_as_percent_of_the_mean_size": 23.6, "mean_absolute_difference_in_changes_between_members_as_percent_of_their_mean_size": null}, "ωB97M-V against r²SCAN+rVV10": {"on_each_member's_sign": {"agree": 3, "disagree": 0}, "on_each_pair's_order": {"agree": 0, "disagree": 0, "too_close_to_tell": 3}, "mean_difference": 0.00333, "mean_absolute_difference_as_percent_of_the_mean_size": 9.1, "mean_absolute_difference_in_changes_between_members_as_percent_of_their_mean_size": null}}}]}